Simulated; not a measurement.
{"series": "Adsorption of PH3 on H-ended Si, beyond DFT", "what_changes": "the face", "about": "These values are gathered from the members' own records, and the series may have further members that aren't given here. A pair of members is compared in the methods that have both. The methods disagree on it if two put it in opposite orders, each by more than any stated margin, and it's otherwise too close to tell if one is within that margin. Signs are counted likewise. A percentage is null where the mean size is within the margin. Agreement between methods doesn't show that they're right.", "quantities": [{"quantity": "adsorption energy, in eV", "methods_and_checks": ["Plane-wave PAW DFT, with one adsorbate in a periodic slab's cell. A learned potential proposed the poses, r²SCAN+rVV10 relaxed the best, and the other functionals took its lowest structure, which they relaxed again on metals and left as it was elsewhere, so another form may be lower in them. Each value is for the lowest structure found in which the adsorbate stays whole, counted from the clean slab and the free adsorbate, and is negative for binding. A member that reacted in every start, or in effect in its lowest structure, is missing. Reactions weren't searched for and no barrier was calculated, so a member with no remark on a lower product may be only metastable too. Members can also differ in their cell, as each one's coverage shows, and unlike surfaces in their slab's thickness and in how fully they're ended. The methods beyond DFT are single points on r²SCAN+rVV10's structures. The RPA takes the whole slab and PBEsol's orbitals, and rSE adds renormalised single excitations. A CCSD(T)-corrected value is RPA+rSE's on the slab, or failing that r²SCAN+rVV10's, plus CCSD(T)'s difference from it on a capped cluster."], "members": [{"member": "Si(100)-(2×1), with one H on each dimer atom", "note": "0.8 per nm²; no bond to the surface; in r²SCAN+rVV10 its class is unchecked against measurements; in CCSD(T) its class is unchecked against measurements", "CCSD(T)-corrected": -0.24, "RPA+rSE": -0.23, "RPA": -0.16, "r²SCAN+rVV10": -0.2, "rev-vdW-DF2": -0.21, "RPBE-D3": -0.17, "HSE06-D3": -0.32, "ωB97M-V": -0.29}, {"member": "Si(111), with one H on each top Si atom", "note": "0.9 per nm²; no bond to the surface; in r²SCAN+rVV10 its class is unchecked against measurements; in CCSD(T) its class is unchecked against measurements", "CCSD(T)-corrected": -0.13, "RPA+rSE": -0.13, "RPA": -0.1, "r²SCAN+rVV10": -0.12, "rev-vdW-DF2": -0.14, "RPBE-D3": -0.14, "HSE06-D3": -0.2, "ωB97M-V": -0.16}], "agreement": {"margin": 0.05, "all methods": {"on_each_member's_sign": {"agree": 2, "disagree": 0}, "on_each_pair's_order": {"agree": 0, "disagree": 0, "too_close_to_tell": 1}}, "RPA+rSE against CCSD(T)-corrected": {"on_each_member's_sign": {"agree": 2, "disagree": 0}, "on_each_pair's_order": {"agree": 1, "disagree": 0}, "mean_difference": 0.005, "mean_absolute_difference_as_percent_of_the_mean_size": 2.7, "mean_absolute_difference_in_changes_between_members_as_percent_of_their_mean_size": 9.1}, "RPA against CCSD(T)-corrected": {"on_each_member's_sign": {"agree": 2, "disagree": 0}, "on_each_pair's_order": {"agree": 1, "disagree": 0}, "mean_difference": 0.055, "mean_absolute_difference_as_percent_of_the_mean_size": 29.7, "mean_absolute_difference_in_changes_between_members_as_percent_of_their_mean_size": 45.5}, "r²SCAN+rVV10 against CCSD(T)-corrected": {"on_each_member's_sign": {"agree": 2, "disagree": 0}, "on_each_pair's_order": {"agree": 1, "disagree": 0}, "mean_difference": 0.025, "mean_absolute_difference_as_percent_of_the_mean_size": 13.5, "mean_absolute_difference_in_changes_between_members_as_percent_of_their_mean_size": 27.3}, "rev-vdW-DF2 against CCSD(T)-corrected": {"on_each_member's_sign": {"agree": 2, "disagree": 0}, "on_each_pair's_order": {"agree": 1, "disagree": 0}, "mean_difference": 0.01, "mean_absolute_difference_as_percent_of_the_mean_size": 10.8, "mean_absolute_difference_in_changes_between_members_as_percent_of_their_mean_size": 36.4}, "RPBE-D3 against CCSD(T)-corrected": {"on_each_member's_sign": {"agree": 2, "disagree": 0}, "on_each_pair's_order": {"agree": 0, "disagree": 0, "too_close_to_tell": 1}, "mean_difference": 0.03, "mean_absolute_difference_as_percent_of_the_mean_size": 21.6, "mean_absolute_difference_in_changes_between_members_as_percent_of_their_mean_size": 72.7}, "HSE06-D3 against CCSD(T)-corrected": {"on_each_member's_sign": {"agree": 2, "disagree": 0}, "on_each_pair's_order": {"agree": 1, "disagree": 0}, "mean_difference": -0.075, "mean_absolute_difference_as_percent_of_the_mean_size": 40.5, "mean_absolute_difference_in_changes_between_members_as_percent_of_their_mean_size": 9.1}, "ωB97M-V against CCSD(T)-corrected": {"on_each_member's_sign": {"agree": 2, "disagree": 0}, "on_each_pair's_order": {"agree": 1, "disagree": 0}, "mean_difference": -0.04, "mean_absolute_difference_as_percent_of_the_mean_size": 21.6, "mean_absolute_difference_in_changes_between_members_as_percent_of_their_mean_size": 18.2}}}]}